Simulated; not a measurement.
{"series": "Reactions with CH3SH in the gas: protolysis, by its H–CH3S, at a precursor's H", "what_changes": "the precursor, which may be a fragment of one or the product of its earlier exchanges, and may never have been made", "about": "These values are gathered from the members' own records, and the series may have further members that aren't given here. A pair of members is compared in the methods that have both. The methods disagree on it if two put it in opposite orders, each by more than any stated margin, and it's otherwise too close to tell if one is within that margin. Signs are counted likewise. A percentage is null where the mean size is within the margin. Agreement between methods doesn't show that they're right.", "quantities": [{"quantity": "the reaction's enthalpy at 298 K, in kJ/mol", "methods_and_checks": ["Single points in def2-TZVPD in PySCF, on ωB97X-D3(BJ) structures (or in a few cases ωB97X-V's) that the learned potential OrbMol-v2 proposed, with harmonic thermal terms. Each is one reaction of free molecules in the gas, which was listed by rule, and the pair may react faster in another way. Against measurements on small molecules, ωB97M-V missed three of our five marks. Its reaction enthalpies are off by 7 kJ/mol on average (8%) in 27 cases with no transition metal, which passed, and by 20 (24%) in 14 with one, which missed. Its 16 rates of abstraction are off threefold on average, which passed. Its 12 other rates are off twentyfold, and their changes between like cases by 106%, which missed. The worst are its only two of transition metals: Ti(NMe2)4 with NH3 is ten million times too slow, for no known reason, and Fe(CO)4 with H2, which changes spin, 20,000 times too fast. Its 20 activation energies are off by 7 kJ/mol (42%), which missed. In that order CCSD(T), which lacks that Ti case, is off by 6%, 16%, elevenfold, eightfold and 21%. Four more cases have no calculated rate. Nearly all the rates are of silanes and germanes, and none is of Mo, W, Ru, Rh or Ir, nor of an exchange between centres, a silylation, an addition to an oxo or a transfer of O."], "members": [{"member": "AlH(CH3)2 + CH3SH → Al(CH3S)(CH3)2 + H2", "note": "Its own record has doubts.", "ωB97M-V": -97.9, "PW6B95-D3(BJ)": -101.8, "PBE0-D3(BJ)": -101.3, "r²SCAN-D4": -107.5}, {"member": "GeH4 + CH3SH → GeH3SCH3 + H2", "ωB97M-V": -25.6, "PW6B95-D3(BJ)": -28.9, "PBE0-D3(BJ)": -28.7, "r²SCAN-D4": -31.6}, {"member": "RhH(CO)4 + CH3SH → Rh(CH3S)(CO)4 + H2", "ωB97M-V": 19.2, "PW6B95-D3(BJ)": 10.9, "PBE0-D3(BJ)": 15.9, "r²SCAN-D4": 9.5}, {"member": "SiH(CH3)3 + CH3SH → Si(CH3)3(SCH3) + H2", "ωB97M-V": -52.9, "PW6B95-D3(BJ)": -53.9, "PBE0-D3(BJ)": -55.5, "r²SCAN-D4": -58.4}, {"member": "SiH(N(CH3)2)3 + CH3SH → Si(N(CH3)2)3(SCH3) + H2", "ωB97M-V": -56.7, "PW6B95-D3(BJ)": -60.5, "PBE0-D3(BJ)": -58.5, "r²SCAN-D4": -61.1}, {"member": "SiH2Cl2 + CH3SH → SiHCl2SCH3 + H2", "ωB97M-V": -52.9, "PW6B95-D3(BJ)": -55.6, "PBE0-D3(BJ)": -56.3, "r²SCAN-D4": -59.9}, {"member": "SiH2I2 + CH3SH → SiHI2SCH3 + H2", "ωB97M-V": -54.1, "PW6B95-D3(BJ)": -58.9, "PBE0-D3(BJ)": -58.8, "r²SCAN-D4": -60.6}, {"member": "SiH3N(CH3)2 + CH3SH → SiH2(N(CH3)2)(SCH3) + H2", "ωB97M-V": -56.9, "PW6B95-D3(BJ)": -58.9, "PBE0-D3(BJ)": -60.1, "r²SCAN-D4": -63.8}, {"member": "SiHCl3 + CH3SH → SiCl3SCH3 + H2", "ωB97M-V": -50.6, "PW6B95-D3(BJ)": -53.2, "PBE0-D3(BJ)": -53.9, "r²SCAN-D4": -57.2}, {"member": "TaH3Cp2 + CH3SH → TaH2(CH3S)Cp2 + H2 (Cp is cyclopentadienyl, C5H5)", "ωB97M-V": -43.9, "PW6B95-D3(BJ)": -53.8, "PBE0-D3(BJ)": -48.9, "r²SCAN-D4": -50.9}, {"member": "WH2Cp2 + CH3SH → WH(CH3S)Cp2 + H2 (Cp is cyclopentadienyl, C5H5)", "ωB97M-V": -26.3, "PW6B95-D3(BJ)": -34.3, "PBE0-D3(BJ)": -28.9, "r²SCAN-D4": -31.6}], "agreement": {"margin": 4.0, "all methods": {"on_each_member's_sign": {"agree": 11, "disagree": 0}, "on_each_pair's_order": {"agree": 37, "disagree": 0, "too_close_to_tell": 18}}, "PW6B95-D3(BJ) against ωB97M-V": {"on_each_member's_sign": {"agree": 11, "disagree": 0}, "on_each_pair's_order": {"agree": 38, "disagree": 0, "too_close_to_tell": 17}, "mean_difference": -4.57, "mean_absolute_difference_as_percent_of_the_mean_size": 9.4, "mean_absolute_difference_in_changes_between_members_as_percent_of_their_mean_size": 11.0}, "PBE0-D3(BJ) against ωB97M-V": {"on_each_member's_sign": {"agree": 11, "disagree": 0}, "on_each_pair's_order": {"agree": 41, "disagree": 0, "too_close_to_tell": 14}, "mean_difference": -3.31, "mean_absolute_difference_as_percent_of_the_mean_size": 6.8, "mean_absolute_difference_in_changes_between_members_as_percent_of_their_mean_size": 3.3}, "r²SCAN-D4 against ωB97M-V": {"on_each_member's_sign": {"agree": 11, "disagree": 0}, "on_each_pair's_order": {"agree": 40, "disagree": 0, "too_close_to_tell": 15}, "mean_difference": -6.77, "mean_absolute_difference_as_percent_of_the_mean_size": 13.9, "mean_absolute_difference_in_changes_between_members_as_percent_of_their_mean_size": 6.1}}}, {"quantity": "the enthalpy of the fastest path's highest saddle over the free reactants at 298 K, in kJ/mol", "methods_and_checks": ["Single points in def2-TZVPD in PySCF, on ωB97X-D3(BJ) structures (or in a few cases ωB97X-V's) that the learned potential OrbMol-v2 proposed, with harmonic thermal terms. Each is one reaction of free molecules in the gas, which was listed by rule, and the pair may react faster in another way. Against measurements on small molecules, ωB97M-V missed three of our five marks. Its reaction enthalpies are off by 7 kJ/mol on average (8%) in 27 cases with no transition metal, which passed, and by 20 (24%) in 14 with one, which missed. Its 16 rates of abstraction are off threefold on average, which passed. Its 12 other rates are off twentyfold, and their changes between like cases by 106%, which missed. The worst are its only two of transition metals: Ti(NMe2)4 with NH3 is ten million times too slow, for no known reason, and Fe(CO)4 with H2, which changes spin, 20,000 times too fast. Its 20 activation energies are off by 7 kJ/mol (42%), which missed. In that order CCSD(T), which lacks that Ti case, is off by 6%, 16%, elevenfold, eightfold and 21%. Four more cases have no calculated rate. Nearly all the rates are of silanes and germanes, and none is of Mo, W, Ru, Rh or Ir, nor of an exchange between centres, a silylation, an addition to an oxo or a transfer of O."], "members": [{"member": "AlH(CH3)2 + CH3SH → Al(CH3S)(CH3)2 + H2", "note": "Its own record has doubts.", "ωB97M-V": -4.1, "PW6B95-D3(BJ)": -14.4, "PBE0-D3(BJ)": -26.9, "r²SCAN-D4": -34.3}, {"member": "GeH4 + CH3SH → GeH3SCH3 + H2", "ωB97M-V": 217.1, "PW6B95-D3(BJ)": 205.2, "PBE0-D3(BJ)": 191.6, "r²SCAN-D4": 188.1}, {"member": "SiH(CH3)3 + CH3SH → Si(CH3)3(SCH3) + H2", "ωB97M-V": 184.2, "PW6B95-D3(BJ)": 176.0, "PBE0-D3(BJ)": 163.3, "r²SCAN-D4": 159.2}, {"member": "SiH(N(CH3)2)3 + CH3SH → Si(N(CH3)2)3(SCH3) + H2", "ωB97M-V": 173.0, "PW6B95-D3(BJ)": 159.3, "PBE0-D3(BJ)": 153.3, "r²SCAN-D4": 149.4}, {"member": "SiH2Cl2 + CH3SH → SiHCl2SCH3 + H2", "ωB97M-V": 175.9, "PW6B95-D3(BJ)": 164.8, "PBE0-D3(BJ)": 149.9, "r²SCAN-D4": 148.4}, {"member": "SiH2I2 + CH3SH → SiHI2SCH3 + H2", "ωB97M-V": 171.0, "PW6B95-D3(BJ)": 156.7, "PBE0-D3(BJ)": 142.4, "r²SCAN-D4": 143.3}, {"member": "SiH3N(CH3)2 + CH3SH → SiH2(N(CH3)2)(SCH3) + H2", "ωB97M-V": 158.7, "PW6B95-D3(BJ)": 147.9, "PBE0-D3(BJ)": 134.3, "r²SCAN-D4": 129.8}, {"member": "SiHCl3 + CH3SH → SiCl3SCH3 + H2", "ωB97M-V": 183.7, "PW6B95-D3(BJ)": 171.8, "PBE0-D3(BJ)": 156.5, "r²SCAN-D4": 156.1}, {"member": "TaH3Cp2 + CH3SH → TaH2(CH3S)Cp2 + H2 (Cp is cyclopentadienyl, C5H5)", "ωB97M-V": 128.1, "PW6B95-D3(BJ)": 106.4, "PBE0-D3(BJ)": 111.7, "r²SCAN-D4": 106.4}, {"member": "WH2Cp2 + CH3SH → WH(CH3S)Cp2 + H2 (Cp is cyclopentadienyl, C5H5)", "ωB97M-V": 207.1, "PW6B95-D3(BJ)": 191.9, "PBE0-D3(BJ)": 196.6, "r²SCAN-D4": 190.0}], "agreement": {"margin": 4.0, "all methods": {"on_each_member's_sign": {"agree": 10, "disagree": 0}, "on_each_pair's_order": {"agree": 40, "disagree": 1, "too_close_to_tell": 4}}, "PW6B95-D3(BJ) against ωB97M-V": {"on_each_member's_sign": {"agree": 10, "disagree": 0}, "on_each_pair's_order": {"agree": 42, "disagree": 0, "too_close_to_tell": 3}, "mean_difference": -12.9, "mean_absolute_difference_as_percent_of_the_mean_size": 8.1, "mean_absolute_difference_in_changes_between_members_as_percent_of_their_mean_size": 6.7}, "PBE0-D3(BJ) against ωB97M-V": {"on_each_member's_sign": {"agree": 10, "disagree": 0}, "on_each_pair's_order": {"agree": 40, "disagree": 1, "too_close_to_tell": 4}, "mean_difference": -22.2, "mean_absolute_difference_as_percent_of_the_mean_size": 13.8, "mean_absolute_difference_in_changes_between_members_as_percent_of_their_mean_size": 10.5}, "r²SCAN-D4 against ωB97M-V": {"on_each_member's_sign": {"agree": 10, "disagree": 0}, "on_each_pair's_order": {"agree": 41, "disagree": 0, "too_close_to_tell": 4}, "mean_difference": -25.8, "mean_absolute_difference_as_percent_of_the_mean_size": 16.1, "mean_absolute_difference_in_changes_between_members_as_percent_of_their_mean_size": 7.5}}}]}